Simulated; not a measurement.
{"formula": "Y3Pt7Ge2", "space_group": "Cmmm", "property": "Bader charges", "method": {"name": "r²SCAN, with Bader's analysis of the density", "program": "our DFT code", "known_error": "In our tests on over 100 crystals, our DFT code's and VASP's mean charges of an element differed by 0.01 e in the median, and by about 0.3 e at most, in perchlorates, where our DFT code's match a calculation with all the electrons."}, "notes": ["Sites are numbered by element in the order of the structure's list, and are given only where an element's atoms differ by 0.05 e or more.", "A Bader charge is not an oxidation state: in a salt it's usually smaller, and in an alloy it also counts how the atoms share the space.", "Our own script averages the atoms' charges, and gives any maximum of the density on a bond between two like atoms of a non-metal or metalloid to those atoms.", "Electrons between the atoms, as in an electride, count as an atom's unless the density has a maximum there.", "The values leave out spin–orbit coupling."], "structure": {"cell": {"a": 4.132, "b": 27.032, "c": 3.985}, "sites": [["Y", "2a", 0, 0, 0], ["Y", "4i", 0, 0.1825, 0], ["Pt", "2c", 0.5, 0, 0.5], ["Pt", "4i", 0, 0.4215, 0], ["Pt", "4j", 0, 0.0802, 0.5], ["Pt", "4j", 0, 0.2804, 0.5], ["Ge", "4j", 0, 0.3691, 0.5]], "relaxed_in": "r²SCAN", "starting_structure": "a guess, made by putting other elements into another crystal's structure, and relaxing or resizing it with learned potentials"}, "values": {"mean_charges_e": {"Y": 1.87, "Pt": -0.91, "Ge": 0.38}, "charges_of_unlike_sites_e": {"Y1": 1.81, "Y2": 1.9, "Pt1": -0.73, "Pt2": -0.73, "Pt3": -0.73, "Pt4": -1.35}, "mean_basin_volumes_Å3": {"Y": 14.2, "Pt": 21.6, "Ge": 14.3}}, "ground_state": {"method": "r²SCAN", "program": "our DFT code", "energy_above_hull_meV_per_atom": 0, "magnetic_order": "none"}, "run_times": {"this_property": ["Our DFT code, r²SCAN single point with Bader charges (12 atoms, 384 k-points): 56 s on 4 vCPUs (AMD EPYC)."]}}